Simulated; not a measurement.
{"material": "P4/mmm BaNb₄O₆(001) on F-43m GaSb(110)", "family": "metals on semiconductors and insulators", "design": {"substrate": "GaSb", "film": "BaNb4O6", "fit": 1}, "method": "One abrupt interface between two stoichiometric slabs in vacuum, at 0 K, with the film strained to the substrate. Indices are on the axes of each space group's standard setting. Each crystal was relaxed beforehand in r²SCAN+rVV10 in VASP. The learned potential PET-MAD ranked its faces and endings, and with D3 chose the arrangement, and but for magnetic metals and some other magnets set the film's thinning and inner displacements and each slab's far face, which DFT holds as they are. r²SCAN+rVV10 in our DFT code (PAW, 480 eV, dipole correction) relaxed up to 6 Å on each side of the interface, and the same atoms of each slab alone, for up to three pairs of endings. The values are those of the pair with the highest work of separation less the cost of its two cuts, which is the potential's less what the bare slabs gain in DFT. Band edges are those of the unstrained bulk crystals in HSE06, plus any spin–orbit shift from r²SCAN in VASP, lined up by the atoms' potentials in each slab's middle, and followed to the interface along any field there.", "check_against_measurements": {"summary": "The barriers were compared with published measurements on 249 pairs, whatever face was measured and with a pair's two barriers related by its measured gap, and were 0.45 eV off for electrons and 0.53 for holes (root mean square), with the largest misses on wide gaps. Their differences between two substrates under one metal beat predicting none, though for electrons only narrowly without the gaps of over 5 eV, but those between two metals on one substrate didn't: they were 0.44 eV off against 0.38, though 70% of those measured at 0.2 eV or more had the right sign. The works were compared with those of 62 pairs, mostly from liquid drops on ceramics or glass and then raised by 28% (the median by which the solid metals' calculated surface energies exceed their liquids' measured surface tensions), and were 0.76 J/m² too high on average, most of all on nitrides, SiC and diamond, and their differences were worse than predicting none (1.04 against 0.54 J/m²). The dipole is unchecked. Where two metals' barriers were calculated to differ by 0.65 eV or more, the measured difference was typically a third of that, so a ranking of metals is the calculation's, and may not hold in real contacts. The 25 electron barriers that were calculated at 0.6 eV or less, with 1.5 eV or more for holes, were 0.5 eV too low on average. About a fifth of the library was added after this comparison: most of its magnets, ordered alloys and semimetals, every crystal of over 24 atoms, and those with Pr, Nd or a noble gas. Eleven electron barriers with those metals, seven of them Cr's, were then 0.77 eV off, or 0.43 without Cr on BN, which was 2.2 eV too low. Three more were stopped unfinished.", "properties": {"electron barrier": {"bar": "missed, with an error in a change of substrate of 0.63 eV, against a bar of 0.40 and 1.31 for predicting no change", "least_change_taken_as_resolved": "0.65 eV"}, "hole barrier": {"bar": "missed, with an error in a change of substrate of 0.80 eV, against a bar of 0.40 and 1.71 for predicting no change", "least_change_taken_as_resolved": "0.8 eV"}}, "failed": {"a barrier's change between two metals on one substrate": "an error of 0.44 eV, against a bar of 0.40 and 0.38 for predicting no change", "work of separation": "an error in a change of 1.04 J/m², against a bar of 0.45 and 0.54 for predicting no change"}}, "known_limit": "Against measurements of liquid metals on crystals with a gap, this method's works of separation did worse than predicting no change. They are those of ideal, clean faces, and can be many times the measured ones, above all on diamond, SiC and nitrides. Our DFT code often warns that a k-mesh, which is shifted off Γ, lacks the crystal's symmetry. For 107 bulk crystals with that warning, the HSE06 gaps were within 0.1 eV of VASP's. Its effect on the slabs is untested.", "warnings": ["Nothing tests how far the two crystals would react in time, or whether this interface could be grown. Other faces, endings or oxygen contents can give very different values."], "caution": "Some of these results are doubtful; see the notes after them.", "substrate": {"formula": "GaSb", "space_group": "F-43m", "lattice_lengths_A": [6.11, 6.11, 6.11], "face": "(110)", "cells_in_the_ending": 1, "outer_planes_before_relaxing": "GaSb, GaSb at 2.2 Å", "on_the_relaxed_bare_face": "each element's outermost atom lies at a depth of 0.0 Å for Sb and 0.8 Å for Ga", "hse06_gap_eV": 0.61, "r2scan_rvv10_gap_without_spin_orbit_coupling_eV": 0.49, "spin_orbit_coupling_included": true, "bare_ionisation_energy_eV": 4.56, "bare_electron_affinity_eV": 3.95}, "film": {"formula": "BaNb4O6", "space_group": "P4/mmm", "lattice_lengths_A": [4.181, 4.181, 8.195], "face": "(001)", "cells_in_the_ending": 1, "outer_planes_before_relaxing": "NbO₂, Nb₂O at 2.1 Å", "on_the_relaxed_bare_face": "each element's outermost atom lies at a depth of 0.0 Å for O, 0.1 Å for Nb and 6.2 Å for Ba", "note": "The lattice lengths are the unstrained crystal's, and the bare levels the strained film's.", "bare_work_function_eV": 3.19}, "fit": "3 cells of BaNb₄O₆(001) on 2 of GaSb(110), with [100] along [1-10], in 52.8 Å² and 110 atoms; the film is strained by +3.3% and −2.6% in the plane and −0.1% along its normal", "values": {"electron_barrier_eV": 0.03, "hole_barrier_eV": 0.59, "work_of_separation_J_per_m2": 0.56, "shortest_distance_across_A": 2.94, "interface_dipole_eV": -0.79}, "standard_errors": {"work_of_separation_J_per_m2": 0.01, "electron_barrier_eV": 0.23, "hole_barrier_eV": 0.23, "interface_dipole_eV": 1.14, "shortest_distance_across_A": 0.27}, "definitions": {"electron_barrier_eV": "The substrate's conduction edge less the Fermi level.", "hole_barrier_eV": "The Fermi level less the substrate's valence edge.", "work_of_separation_J_per_m2": "The energy to part the interface into two relaxed slabs, with the film still strained.", "shortest_distance_across_A": "The shortest distance between an atom of the substrate and one of the film.", "interface_dipole_eV": "How far joining raises the film's levels against the substrate's, from where a common vacuum level puts them.", "standard_errors": "Rough allowances for tied endings, a field in a slab, charge in r²SCAN's bands or a semimetal's gap on the k-mesh. They aren't statistical, and leave out the method's own error."}, "search": ["the learned potential PET-MAD, with D3's dispersion, relaxed 32 placings of 2 pairs of endings, and has a work of separation of 0.59 J/m² for this one", "GaSb ends, before relaxing and in one cell of its face, in GaSb, GaSb at 2.2 Å", "BaNb₄O₆ ends, before relaxing and in one cell of its face, in NbO₂, Nb₂O at 2.1 Å"], "other_endings": ["in the same DFT with BaNb₄O₆ ending in BaO, NbO₂ at 2.0 Å, which ranks 0.02 J/m² behind: electron barrier 0.27 eV, hole barrier 0.35 eV, dipole −3.03 eV and work of separation 0.55 J/m², with a bare work function of 1.19 eV for BaNb₄O₆ and Ba–Sb nearest across (its joined cell's furthest atom, of Ga, moved 0.68 Å; less sure, for charge in r²SCAN's own bands)", "another pair of endings ties with the first, in this ranking or in the potential's alone, so its values could have come first"], "bonding": "shortest distance across 2.94 Å (O–Sb, the film's atom first); contacts within 1.17 times their covalent radii and 0.7 Å of both atoms' shortest: Nb–Sb 3.8 per nm² at 2.96–3.07 Å", "structure": {"cell_A": [[4.32, 0.0, 0.0], [0.0, 12.219, 0.0], [0.0, 0.0, 53.76]], "symbols": "Ga Sb Ga Sb Ga Sb Ga Sb Ga Sb Ga Sb Ga Sb Ga Sb Ga Sb Ga Sb Ga Sb Ga Sb Ga Sb Ga Sb Ga Sb Ga Sb Ga Sb Ga Sb Ga Sb Ga Sb Ga Sb Ga Sb Ba O O O Nb Nb Nb O Nb O O Ba O O O Nb Nb Nb O Nb O O Ba O O O Nb Nb Nb O Nb O O Ba O O O Nb Nb Nb O Nb O O Ba O O O Nb Nb Nb O Nb O O Ba O O O Nb Nb Nb O Nb O O", "substrate_atoms": 44, "positions_from_the_learned_potential_A": [[4.31, 0.46, 8.05], [2.15, 1.74, 7.27], [2.16, 3.03, 9.6], [0.0, 4.57, 9.73], [0.0, 0.01, 11.88], [2.16, 1.55, 11.84], [2.16, 3.05, 14.02], [0.0, 4.58, 14.02], [0.0, 0.0, 16.18], [2.16, 1.53, 16.18], [2.16, 3.05, 18.34], [0.0, 4.58, 18.34], [0.0, 0.0, 20.5], [2.16, 1.53, 20.5], [2.16, 3.05, 22.66], [0.0, 4.58, 22.66], [0.0, 12.17, 24.84], [2.16, 1.46, 24.78], [2.16, 2.97, 26.91], [0.0, 4.46, 26.8], [0.0, 0.46, 28.97], [2.16, 1.91, 29.34], [4.31, 6.57, 8.05], [2.15, 7.85, 7.27], [2.16, 9.14, 9.6], [0.0, 10.68, 9.73], [0.0, 6.12, 11.88], [2.16, 7.66, 11.84], [2.16, 9.16, 14.02], [0.0, 10.69, 14.02], [0.0, 6.11, 16.18], [2.16, 7.64, 16.18], [2.16, 9.16, 18.34], [0.0, 10.69, 18.34], [0.0, 6.11, 20.5], [2.16, 7.64, 20.5], [2.16, 9.16, 22.66], [0.0, 10.69, 22.66], [0.0, 6.17, 24.77], [2.16, 7.71, 24.88], [2.16, 9.21, 27.11], [4.32, 10.76, 27.13], [0.01, 6.32, 28.55], [2.17, 7.58, 29.24], [0.0, 5.19, 46.38], [2.16, 3.15, 46.49], [0.0, 3.15, 44.54], [2.16, 5.19, 44.55], [2.16, 3.15, 44.46], [4.31, 3.15, 42.42], [2.16, 5.19, 42.42], [0.0, 5.19, 42.44], [2.16, 3.15, 40.41], [0.0, 3.15, 40.32], [2.16, 5.19, 40.31], [0.0, 5.19, 38.33], [2.16, 3.15, 38.33], [0.0, 3.17, 36.35], [2.16, 5.19, 36.34], [2.17, 3.16, 36.28], [4.32, 3.15, 34.2], [2.16, 5.19, 34.19], [0.0, 5.19, 34.28], [2.16, 3.14, 32.21], [4.32, 3.13, 32.17], [2.16, 5.18, 32.1], [0.0, 1.12, 46.38], [2.16, 11.3, 46.49], [0.0, 11.3, 44.54], [2.16, 1.12, 44.55], [2.16, 11.3, 44.46], [4.31, 11.3, 42.42], [2.16, 1.12, 42.42], [0.0, 1.12, 42.44], [2.16, 11.3, 40.41], [0.0, 11.3, 40.32], [2.16, 1.12, 40.31], [0.0, 1.12, 38.33], [2.16, 11.3, 38.33], [0.0, 11.29, 36.36], [2.16, 1.12, 36.38], [2.16, 11.3, 36.29], [4.32, 11.3, 34.22], [2.16, 1.13, 34.25], [0.0, 1.12, 34.32], [2.17, 11.3, 32.27], [4.32, 11.3, 32.16], [2.16, 1.1, 32.21], [0.0, 9.26, 46.38], [2.16, 7.23, 46.49], [0.0, 7.23, 44.54], [2.16, 9.26, 44.55], [2.16, 7.23, 44.46], [4.31, 7.22, 42.42], [2.16, 9.27, 42.42], [0.0, 9.26, 42.44], [2.16, 7.23, 40.41], [0.0, 7.23, 40.32], [2.16, 9.26, 40.31], [0.0, 9.26, 38.33], [2.16, 7.23, 38.33], [0.0, 7.22, 36.35], [2.16, 9.26, 36.37], [2.16, 7.22, 36.28], [4.32, 7.23, 34.21], [2.16, 9.26, 34.23], [0.0, 9.27, 34.31], [2.16, 7.25, 32.21], [4.32, 7.24, 32.18], [2.15, 9.28, 32.16]], "relaxed_positions_A": [[4.31, 0.46, 8.05], [2.15, 1.74, 7.27], [2.16, 3.03, 9.6], [0.0, 4.57, 9.73], [0.0, 0.01, 11.88], [2.16, 1.55, 11.84], [2.16, 3.05, 14.02], [0.0, 4.58, 14.02], [0.0, 0.0, 16.18], [2.16, 1.53, 16.18], [2.16, 3.05, 18.34], [0.0, 4.58, 18.34], [0.0, 0.0, 20.5], [2.16, 1.53, 20.5], [2.16, 3.05, 22.66], [0.0, 4.58, 22.66], [0.0, 12.15, 24.86], [2.16, 1.45, 24.79], [2.16, 2.95, 26.94], [0.0, 4.46, 26.8], [0.0, 0.45, 29.06], [2.16, 1.94, 29.37], [4.31, 6.57, 8.05], [2.15, 7.85, 7.27], [2.16, 9.14, 9.6], [0.0, 10.68, 9.73], [0.0, 6.12, 11.88], [2.16, 7.66, 11.84], [2.16, 9.16, 14.02], [0.0, 10.69, 14.02], [0.0, 6.11, 16.18], [2.16, 7.64, 16.18], [2.16, 9.16, 18.34], [0.0, 10.69, 18.34], [0.0, 6.11, 20.5], [2.16, 7.64, 20.5], [2.16, 9.16, 22.66], [0.0, 10.69, 22.66], [0.0, 6.18, 24.78], [2.16, 7.72, 24.89], [2.16, 9.22, 27.13], [4.32, 10.78, 27.16], [0.0, 6.3, 28.59], [2.16, 7.57, 29.27], [0.0, 5.2, 46.37], [2.16, 3.17, 46.48], [0.0, 3.17, 44.54], [2.16, 5.2, 44.55], [2.16, 3.17, 44.45], [4.31, 3.16, 42.41], [2.16, 5.2, 42.41], [0.0, 5.2, 42.43], [2.16, 3.17, 40.4], [0.0, 3.17, 40.31], [2.16, 5.2, 40.3], [0.0, 5.2, 38.32], [2.16, 3.17, 38.32], [0.0, 3.17, 36.34], [2.16, 5.2, 36.33], [2.16, 3.17, 36.25], [4.32, 3.17, 34.19], [2.16, 5.2, 34.19], [0.0, 5.2, 34.26], [2.16, 3.16, 32.19], [4.32, 3.15, 32.16], [2.16, 5.2, 32.12], [0.0, 1.13, 46.37], [2.16, 11.31, 46.48], [0.0, 11.31, 44.54], [2.16, 1.13, 44.55], [2.16, 11.31, 44.45], [4.31, 11.31, 42.41], [2.16, 1.13, 42.41], [0.0, 1.13, 42.43], [2.16, 11.31, 40.4], [0.0, 11.31, 40.31], [2.16, 1.13, 40.3], [0.0, 1.13, 38.32], [2.16, 11.31, 38.32], [0.0, 11.31, 36.35], [2.16, 1.13, 36.36], [2.16, 11.31, 36.26], [4.32, 11.32, 34.21], [2.16, 1.14, 34.23], [0.0, 1.13, 34.28], [2.17, 11.31, 32.25], [4.32, 11.32, 32.17], [2.16, 1.11, 32.19], [0.0, 9.28, 46.37], [2.16, 7.24, 46.48], [0.0, 7.24, 44.54], [2.16, 9.28, 44.55], [2.16, 7.24, 44.45], [4.31, 7.24, 42.41], [2.16, 9.28, 42.41], [0.0, 9.27, 42.43], [2.16, 7.24, 40.4], [0.0, 7.24, 40.31], [2.16, 9.28, 40.3], [0.0, 9.28, 38.32], [2.16, 7.24, 38.32], [0.0, 7.23, 36.35], [2.16, 9.27, 36.35], [2.16, 7.23, 36.25], [4.32, 7.24, 34.2], [2.16, 9.28, 34.22], [0.0, 9.28, 34.28], [2.16, 7.26, 32.21], [4.32, 7.26, 32.18], [2.16, 9.3, 32.17]], "largest_force_eV_per_A": 0.044}, "notes_on_the_results": {"warnings": ["The Fermi level has reached r²SCAN's own conduction band, whose carriers hold it back, so the barriers are less sure. The edges are read just behind the relaxed atoms."]}, "run_times": ["structure search with the learned potential PET-MAD and D3 (110 atoms): 258 s on 16 vCPUs (AMD EPYC).", "r²SCAN+rVV10 potentials and edges of a bulk crystal in our DFT code (2 atoms): 4 s on 16 vCPUs (AMD EPYC).", "HSE06 band edges of a bulk crystal in our DFT code (2 atoms): 8 s on 16 vCPUs (AMD EPYC).", "r²SCAN+rVV10 relaxation of a slab in our DFT code, 5 runs (44 to 110 atoms): 42 to 1,731 s each on 16 vCPUs (Intel Xeon).", "r²SCAN+rVV10 single point of a slab in our DFT code, 2 runs (110 atoms): 253 to 258 s each on 60 vCPUs (AMD EPYC, Intel Xeon).", "r²SCAN+rVV10 single point of a slab in our DFT code, 3 runs (44 to 66 atoms): 84 to 125 s each on 16 vCPUs (AMD EPYC, Intel Xeon)."]}